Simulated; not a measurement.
{"material": "P4₂/m La₂Pd₂O₅(110) on C2/c SrGa₄O₇(100)", "family": "junctions of semiconductors and insulators", "design": {"substrate": "SrGa4O7", "film": "La2Pd2O5", "fit": 1}, "method": "One abrupt interface between two stoichiometric slabs in vacuum, at 0 K, with the film strained to the substrate. Indices are on the axes of each space group's standard setting. Each crystal was relaxed beforehand in r²SCAN+rVV10 in VASP. The learned potential PET-MAD ranked its faces and endings, and with D3 chose the arrangement, and but for magnetic metals and some other magnets set the film's thinning and inner displacements and each slab's far face, which DFT holds as they are. r²SCAN+rVV10 in our DFT code (PAW, 480 eV, dipole correction) relaxed up to 6 Å on each side of the interface, and the same atoms of each slab alone, for up to three pairs of endings. The values are those of the pair with the highest work of separation less the cost of its two cuts, which is the potential's less what the bare slabs gain in DFT. Band edges are those of the unstrained bulk crystals in HSE06, plus any spin–orbit shift from r²SCAN in VASP, lined up by the atoms' potentials in each slab's middle, and followed to the interface along any field there.", "check_against_measurements": {"summary": "The valence offsets were compared with published measurements on 103 pairs, whatever face was measured, and the conduction offsets on 40, many of them derived from measured gaps. They were 0.91 and 0.93 eV off (root mean square). Half of the valence offsets were within 0.38 eV, but 19 missed by over 1 eV, and the worst by 3.9 eV. Sorted afterwards, those with a face that is said to be made neutral by a partly filled plane, or with a warning of a field, did no better than predicting no change, and those with a gap of over 6 eV were about 1.2 eV off. The work and the dipole are unchecked. About a fifth of the library was added after this comparison: most of its magnets, ordered alloys and semimetals, every crystal of over 24 atoms, and those with Pr, Nd or a noble gas.", "properties": {"valence offset": {"bar": "missed, with a mean error in a change of 0.92 eV, against a bar of 0.35 and 1.76 for predicting no change", "least_change_taken_as_resolved": "0.95 eV"}, "conduction offset": {"bar": "missed, with a mean error in a change of 0.70 eV, against a bar of 0.35 and 1.42 for predicting no change", "least_change_taken_as_resolved": "0.95 eV"}}}, "warnings": ["Nothing tests how far the two crystals would react in time, or whether this interface could be grown. Other faces, endings or oxygen contents can give very different values."], "substrate": {"formula": "SrGa4O7", "space_group": "C2/c", "lattice_lengths_A": [13.459, 9.214, 5.705], "face": "(100)", "cells_in_the_ending": 1, "outer_planes_before_relaxing": "Ga₂O₄, Ga₂O₂ at 0.8 Å, Ga₂O₂ at 2.7 Å", "on_the_relaxed_bare_face": "each element's outermost atom lies at a depth of 0.0 Å for O, 0.4 Å for Ga and 4.9 Å for Sr", "hse06_gap_eV": 4.37, "r2scan_rvv10_gap_without_spin_orbit_coupling_eV": 3.16, "spin_orbit_coupling_included": true, "bare_ionisation_energy_eV": 8.58, "bare_electron_affinity_eV": 4.2}, "film": {"formula": "La2Pd2O5", "space_group": "P4_2/m", "lattice_lengths_A": [6.678, 6.678, 5.611], "face": "(110)", "cells_in_the_ending": 1, "outer_planes_before_relaxing": "LaO₂, Pd at 0.5 Å, LaO₂ at 1.0 Å, Pd at 1.4 Å", "on_the_relaxed_bare_face": "each element's outermost atom lies at a depth of 0.0 Å for O, 0.2 Å for La and 0.4 Å for Pd", "note": "The lattice lengths are the unstrained crystal's, and the bare levels the strained film's.", "hse06_gap_eV": 2.86, "r2scan_rvv10_gap_without_spin_orbit_coupling_eV": 1.48, "spin_orbit_coupling_included": true, "bare_ionisation_energy_eV": 4.85, "bare_electron_affinity_eV": 1.99}, "fit": "1 cell of La₂Pd₂O₅(110) on 1 of SrGa₄O₇(100), with [001] along [001], in 52.6 Å² and 162 atoms; the film is strained by +1.7% and −2.4% in the plane and +0.5% along its normal", "values": {"valence_offset_eV": 1.33, "conduction_offset_eV": -0.18, "work_of_separation_J_per_m2": 2.53, "shortest_distance_across_A": 1.84, "interface_dipole_eV": -2.4, "alignment": "straddling (type I), with the lower conduction edge in La₂Pd₂O₅ and the higher valence edge in La₂Pd₂O₅"}, "standard_errors": {"interface_dipole_eV": 0.03}, "definitions": {"valence_offset_eV": "The film's valence edge less the substrate's.", "conduction_offset_eV": "The film's conduction edge less the substrate's.", "work_of_separation_J_per_m2": "The energy to part the interface into two relaxed slabs, with the film still strained.", "shortest_distance_across_A": "The shortest distance between an atom of the substrate and one of the film.", "interface_dipole_eV": "How far joining raises the film's levels against the substrate's, from where a common vacuum level puts them.", "standard_errors": "Rough allowances for tied endings, a field in a slab, charge in r²SCAN's bands or a semimetal's gap on the k-mesh. They aren't statistical, and leave out the method's own error."}, "search": ["the learned potential PET-MAD, with D3's dispersion, relaxed 64 placings of 6 pairs of endings, and has a work of separation of 2.61 J/m² for this one", "SrGa₄O₇ ends, before relaxing and in one cell of its face, in Ga₂O₄, Ga₂O₂ at 0.8 Å, Ga₂O₂ at 2.7 Å", "La₂Pd₂O₅ ends, before relaxing and in one cell of its face, in LaO₂, Pd at 0.5 Å, LaO₂ at 1.0 Å, Pd at 1.4 Å"], "other_endings": ["in the same DFT with La₂Pd₂O₅ ending in La, O₂ at 1.1 Å, Pd at 1.6 Å, LaO₂ at 2.1 Å, which ranks 0.03 J/m² behind: valence offset +1.34 eV, conduction offset −0.18 eV, dipole −2.33 eV and work of separation 2.53 J/m², with a bare ionisation energy of 4.91 eV for La₂Pd₂O₅ and O–Ga nearest across (its joined cell's furthest atom, of La, moved 2.91 Å; less sure, for states deep in a bare slab's gap, a rearranged joined cell and a rearranged bare slab)", "in the same DFT with SrGa₄O₇ ending in Sr₂O₂, Ga₂O₄ at 1.5 Å, Ga₂O₂ at 2.3 Å, which ranks 0.70 J/m² behind: valence offset +2.02 eV, conduction offset +0.50 eV, dipole +1.52 eV and work of separation 1.82 J/m², with a bare ionisation energy of 5.34 eV for SrGa₄O₇ and O–Sr nearest across (its joined cell's furthest atom, of Sr, moved 0.70 Å)", "another pair of endings ties with the first, in this ranking or in the potential's alone, so its values could have come first"], "bonding": "shortest distance across 1.84 Å (O–Ga, the film's atom first); contacts within 1.17 times their covalent radii and 0.7 Å of both atoms' shortest: O–Ga 3.8 per nm² at 1.84–1.89 Å, La–O 7.6 per nm² at 2.44–2.78 Å", "structure": {"cell_A": [[5.705, 0.0, 0.0], [0.0, 9.214, 0.0], [0.0, 0.0, 56.0]], "symbols": "Sr Sr O O O O Ga Ga O O Ga Ga O O O O Ga Ga O O Ga Ga O O Sr Sr O O O O Ga Ga O O Ga Ga O O O O Ga Ga O O Ga Ga O O Sr Sr O O O O Ga Ga O O Ga Ga O O O O Ga Ga O O Ga Ga O O O O La Pd O O La Pd O O Pd La O O Pd La O O O O La Pd O O La Pd O O Pd La O O Pd La O O O O La Pd O O La Pd O O Pd La O O Pd La O O O O La Pd O O La Pd O O Pd La O O Pd La O O O O La Pd O O La Pd O O Pd La O O Pd La O O", "substrate_atoms": 72, "positions_from_the_learned_potential_A": [[5.21, 7.0, 7.36], [2.35, 2.21, 7.36], [4.0, 9.19, 7.03], [1.14, 0.02, 7.03], [0.57, 5.06, 8.28], [3.42, 4.14, 8.29], [2.52, 8.66, 8.12], [5.36, 0.55, 8.13], [2.92, 6.91, 8.31], [0.07, 2.3, 8.31], [2.23, 5.38, 8.98], [5.08, 3.83, 8.98], [0.17, 8.38, 9.27], [3.03, 0.83, 9.27], [2.02, 5.16, 10.81], [4.87, 4.06, 10.81], [0.3, 8.4, 11.1], [3.15, 0.81, 11.1], [5.37, 6.83, 11.8], [2.52, 2.38, 11.79], [0.36, 5.19, 11.74], [3.21, 4.03, 11.74], [1.96, 8.78, 11.78], [4.82, 0.44, 11.78], [0.63, 1.73, 13.28], [3.49, 7.49, 13.28], [0.63, 4.28, 13.28], [3.49, 4.94, 13.28], [2.16, 0.44, 14.79], [5.01, 8.78, 14.79], [3.89, 4.05, 14.83], [1.03, 5.16, 14.83], [4.53, 2.37, 14.85], [1.68, 6.84, 14.85], [3.82, 0.81, 15.46], [0.97, 8.4, 15.46], [2.22, 4.02, 15.73], [5.07, 5.2, 15.73], [3.72, 0.59, 17.32], [0.87, 8.62, 17.32], [2.13, 3.79, 17.58], [4.98, 5.42, 17.58], [1.41, 2.24, 18.2], [4.27, 6.98, 18.2], [2.06, 0.56, 18.22], [4.91, 8.66, 18.22], [3.79, 4.17, 18.26], [0.93, 5.04, 18.26], [2.46, 6.34, 19.76], [5.31, 2.88, 19.76], [2.46, 8.88, 19.76], [5.31, 0.33, 19.76], [3.95, 5.07, 21.28], [1.09, 4.14, 21.3], [0.07, 8.64, 21.27], [2.93, 0.57, 21.29], [0.66, 6.94, 21.38], [3.51, 2.27, 21.35], [5.61, 5.4, 21.97], [2.77, 3.81, 21.94], [4.15, 8.68, 22.21], [1.26, 0.57, 22.17], [5.4, 5.01, 23.8], [2.56, 4.16, 23.77], [4.15, 8.47, 24.06], [1.19, 0.73, 24.01], [3.27, 6.97, 24.66], [0.39, 2.18, 24.77], [3.77, 5.23, 24.72], [0.94, 3.89, 24.61], [0.13, 8.64, 24.77], [2.91, 0.52, 24.67], [3.74, 6.17, 48.97], [0.79, 6.17, 48.97], [2.27, 1.66, 48.82], [5.12, 4.79, 48.56], [0.84, 3.33, 48.15], [3.69, 3.33, 48.14], [5.12, 7.8, 47.93], [2.27, 6.42, 47.64], [0.88, 0.55, 47.43], [3.66, 0.55, 47.44], [2.27, 3.79, 46.74], [5.12, 2.23, 46.47], [3.66, 6.92, 46.19], [0.88, 6.92, 46.18], [5.12, 5.54, 45.78], [2.27, 8.97, 45.53], [0.8, 4.12, 45.34], [3.73, 4.12, 45.34], [3.73, 1.41, 44.38], [0.81, 1.41, 44.38], [2.27, 5.79, 44.21], [5.12, 0.03, 43.85], [0.9, 7.88, 43.46], [3.64, 7.88, 43.46], [5.12, 3.33, 43.22], [2.27, 1.8, 42.96], [0.85, 5.06, 42.49], [3.69, 5.06, 42.49], [2.27, 8.34, 42.03], [5.12, 6.8, 41.76], [3.64, 2.25, 41.52], [0.9, 2.25, 41.52], [5.12, 0.89, 41.13], [2.27, 4.36, 40.74], [0.8, 8.71, 40.62], [3.74, 8.71, 40.62], [3.74, 6.02, 39.62], [0.8, 6.02, 39.62], [2.27, 1.16, 39.5], [5.12, 4.63, 39.1], [0.9, 3.27, 38.72], [3.64, 3.27, 38.72], [5.12, 7.94, 38.48], [2.27, 6.4, 38.21], [0.85, 0.46, 37.75], [3.69, 0.46, 37.75], [2.27, 3.73, 37.28], [5.12, 2.19, 37.01], [3.64, 6.86, 36.77], [0.9, 6.86, 36.77], [5.12, 5.49, 36.39], [2.27, 8.97, 36.0], [0.8, 4.1, 35.87], [3.74, 4.1, 35.87], [3.74, 1.42, 34.87], [0.8, 1.42, 34.87], [2.27, 5.76, 34.75], [5.12, 0.03, 34.36], [0.9, 7.88, 33.97], [3.64, 7.88, 33.97], [5.12, 3.33, 33.73], [2.27, 1.8, 33.47], [0.85, 5.06, 33.0], [3.69, 5.06, 33.0], [2.27, 8.34, 32.54], [5.12, 6.8, 32.27], [3.64, 2.25, 32.03], [0.9, 2.25, 32.03], [5.12, 0.89, 31.64], [2.27, 4.29, 31.3], [0.83, 8.74, 31.12], [3.71, 8.74, 31.12], [3.77, 5.94, 30.23], [0.78, 5.95, 30.25], [2.27, 1.18, 29.82], [5.15, 4.56, 29.63], [0.92, 3.23, 29.08], [3.71, 3.2, 29.09], [5.08, 8.03, 29.08], [2.27, 6.32, 28.92], [0.81, 0.45, 28.09], [3.66, 0.43, 28.04], [2.33, 3.8, 27.72], [5.13, 2.15, 27.25], [3.69, 6.79, 27.57], [0.81, 6.81, 27.62], [5.15, 5.52, 27.02], [2.18, 8.35, 26.54], [0.88, 4.27, 26.41], [3.79, 4.2, 26.3]], "relaxed_positions_A": [[5.21, 7.0, 7.36], [2.35, 2.21, 7.36], [4.0, 9.19, 7.03], [1.14, 0.02, 7.03], [0.57, 5.06, 8.28], [3.42, 4.14, 8.29], [2.52, 8.66, 8.12], [5.36, 0.55, 8.13], [2.92, 6.91, 8.31], [0.07, 2.3, 8.31], [2.23, 5.38, 8.98], [5.08, 3.83, 8.98], [0.17, 8.38, 9.27], [3.03, 0.83, 9.27], [2.02, 5.16, 10.81], [4.87, 4.06, 10.81], [0.3, 8.4, 11.1], [3.15, 0.81, 11.1], [5.37, 6.83, 11.8], [2.52, 2.38, 11.79], [0.36, 5.19, 11.74], [3.21, 4.03, 11.74], [1.96, 8.78, 11.78], [4.82, 0.44, 11.78], [0.63, 1.73, 13.28], [3.49, 7.49, 13.28], [0.63, 4.28, 13.28], [3.49, 4.94, 13.28], [2.16, 0.44, 14.79], [5.01, 8.78, 14.79], [3.89, 4.05, 14.83], [1.03, 5.16, 14.83], [4.53, 2.37, 14.85], [1.68, 6.84, 14.85], [3.82, 0.81, 15.46], [0.97, 8.4, 15.46], [2.22, 4.02, 15.73], [5.07, 5.2, 15.73], [3.72, 0.59, 17.32], [0.87, 8.62, 17.32], [2.13, 3.79, 17.58], [4.98, 5.42, 17.58], [1.41, 2.24, 18.2], [4.27, 6.98, 18.2], [2.06, 0.56, 18.22], [4.91, 8.66, 18.22], [3.79, 4.17, 18.26], [0.93, 5.04, 18.26], [2.46, 6.34, 19.76], [5.31, 2.88, 19.76], [2.46, 8.88, 19.76], [5.31, 0.33, 19.76], [3.96, 5.05, 21.26], [1.1, 4.16, 21.27], [0.06, 8.64, 21.28], [2.91, 0.56, 21.3], [0.64, 6.94, 21.35], [3.49, 2.26, 21.32], [5.61, 5.4, 21.96], [2.77, 3.81, 21.93], [4.13, 8.66, 22.19], [1.24, 0.58, 22.16], [5.39, 4.99, 23.79], [2.54, 4.13, 23.76], [4.14, 8.45, 24.05], [1.16, 0.73, 24.01], [3.25, 6.95, 24.63], [0.38, 2.17, 24.78], [3.75, 5.22, 24.71], [0.93, 3.87, 24.61], [0.12, 8.61, 24.73], [2.89, 0.5, 24.63], [3.75, 6.2, 48.96], [0.81, 6.2, 48.96], [2.28, 1.69, 48.8], [5.13, 4.82, 48.55], [0.85, 3.37, 48.14], [3.7, 3.36, 48.13], [5.13, 7.84, 47.92], [2.28, 6.45, 47.63], [0.89, 0.58, 47.42], [3.67, 0.58, 47.42], [2.28, 3.82, 46.73], [5.13, 2.26, 46.45], [3.67, 6.96, 46.17], [0.89, 6.96, 46.17], [5.13, 5.57, 45.77], [2.28, 9.01, 45.52], [0.82, 4.15, 45.33], [3.75, 4.15, 45.33], [3.74, 1.44, 44.37], [0.83, 1.44, 44.37], [2.28, 5.83, 44.2], [5.14, 0.06, 43.83], [0.91, 7.91, 43.45], [3.65, 7.91, 43.45], [5.14, 3.37, 43.21], [2.28, 1.83, 42.94], [0.86, 5.1, 42.48], [3.71, 5.1, 42.48], [2.28, 8.37, 42.01], [5.13, 6.83, 41.74], [3.66, 2.28, 41.51], [0.91, 2.28, 41.51], [5.14, 0.92, 41.12], [2.28, 4.4, 40.73], [0.82, 8.74, 40.61], [3.75, 8.74, 40.61], [3.75, 6.06, 39.61], [0.82, 6.05, 39.61], [2.28, 1.19, 39.48], [5.14, 4.67, 39.09], [0.91, 3.3, 38.7], [3.65, 3.31, 38.7], [5.14, 7.97, 38.46], [2.28, 6.44, 38.2], [0.86, 0.49, 37.73], [3.71, 0.49, 37.73], [2.28, 3.76, 37.27], [5.13, 2.22, 37.0], [3.66, 6.89, 36.76], [0.91, 6.89, 36.76], [5.14, 5.53, 36.37], [2.28, 9.0, 35.98], [0.82, 4.13, 35.86], [3.75, 4.14, 35.86], [3.75, 1.45, 34.86], [0.82, 1.45, 34.86], [2.28, 5.8, 34.74], [5.14, 0.06, 34.34], [0.91, 7.91, 33.96], [3.65, 7.91, 33.96], [5.14, 3.37, 33.72], [2.28, 1.83, 33.45], [0.86, 5.1, 32.99], [3.71, 5.1, 32.99], [2.28, 8.37, 32.52], [5.13, 6.83, 32.25], [3.66, 2.28, 32.02], [0.91, 2.28, 32.02], [5.14, 0.92, 31.63], [2.29, 4.33, 31.29], [0.83, 8.76, 31.1], [3.73, 8.77, 31.1], [3.79, 5.96, 30.21], [0.79, 5.97, 30.22], [2.28, 1.2, 29.83], [5.16, 4.58, 29.61], [0.93, 3.22, 29.08], [3.71, 3.21, 29.1], [5.1, 8.04, 29.07], [2.28, 6.33, 28.88], [0.83, 0.47, 28.08], [3.68, 0.45, 28.04], [2.34, 3.8, 27.72], [5.14, 2.18, 27.28], [3.7, 6.82, 27.53], [0.83, 6.84, 27.57], [5.16, 5.54, 27.0], [2.2, 8.39, 26.56], [0.89, 4.28, 26.41], [3.8, 4.21, 26.3]], "largest_force_eV_per_A": 0.076}, "run_times": ["structure search with the learned potential PET-MAD and D3 (162 atoms): 670 s on 16 vCPUs (AMD EPYC).", "r²SCAN+rVV10 potentials and edges of a bulk crystal in our DFT code, 2 runs (18 to 24 atoms): 7 to 8 s each on 16 vCPUs (AMD EPYC).", "HSE06 band edges of a bulk crystal in our DFT code (24 atoms): 18 s on 60 vCPUs (AMD EPYC).", "HSE06 band edges of a bulk crystal in our DFT code (18 atoms): 20 s on 16 vCPUs (Intel Xeon).", "r²SCAN+rVV10 relaxation of a slab in our DFT code, 7 runs (72 to 162 atoms): 57 to 964 s each on 16 vCPUs (AMD EPYC, Intel Xeon).", "r²SCAN+rVV10 single point of a slab in our DFT code, 7 runs (72 to 162 atoms): 22 to 207 s each on 16 vCPUs (AMD EPYC, Intel Xeon)."]}